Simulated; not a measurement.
{"formula": "SrCaAs2O7", "space_group": "P-1", "property": "dielectric response", "method": {"name": "r²SCAN perturbation theory, at 0 K", "program": "dft", "known_error": "In our tests against measurements, in r²SCAN, electronic permittivities of main-group and closed-shell compounds were typically 4% too high (65 crystals), and static ones under 20 were 4% off (85, mostly measured at room temperature)."}, "notes": ["The indices and the reflectance, at normal incidence, hold well below the gap and above the vibrations, and the polarisability is by Clausius and Mossotti's relation. A single permittivity is a mean over directions, and the single index and the reflectance follow from the mean electronic permittivity. The principal indices are listed lowest first, and the birefringence is their spread.", "Tensors have x along a and y in the plane of a and b, and a Born tensor is that of the atom at its site's listed position, with a row for each direction of the field. An element's sites are numbered in the structure's order.", "The listed frequencies are harmonic, at Γ and transverse, with each degenerate set given once. Stability away from Γ wasn't calculated.", "The remaining notes are on the crystal's structure and ground state.", "The gap in r²SCAN is typically 20 to 30% too narrow, by our tests."], "structure": {"cell": {"a": 5.889, "b": 7.173, "c": 7.551, "alpha": 101.58, "beta": 90.12, "gamma": 98.6}, "sites": [["Sr", "2i", 0.1839, 0.2727, 0.4383], ["Ca", "2i", 0.186, 0.1734, 0.9], ["As", "2i", 0.2939, 0.6725, 0.8793], ["As", "2i", 0.3156, 0.7773, 0.3204], ["O", "2i", 0.0965, 0.82, 0.8732], ["O", "2i", 0.1081, 0.9141, 0.3217], ["O", "2i", 0.212, 0.4489, 0.7672], ["O", "2i", 0.2567, 0.6302, 0.4643], ["O", "2i", 0.292, 0.6241, 0.1018], ["O", "2i", 0.4147, 0.1096, 0.6584], ["O", "2i", 0.4385, 0.2263, 0.1494]], "relaxed_in": "r²SCAN", "starting_structure": "a guess, made by putting other elements into another crystal's structure, and relaxing or resizing it with learned potentials"}, "values": {"static_permittivity": 10.0, "electronic_permittivity": 2.99, "ionic_permittivity": 7.05, "refractive_index": 1.73, "principal_refractive_indices": [1.711, 1.733, 1.748], "birefringence": 0.037, "reflectance_below_the_gap": 0.072, "electronic_polarisability_Å3_per_formula_unit": 14.7, "static_permittivity_tensor": [[13.8, 0.37, 0.14], [0.37, 7.88, -0.17], [0.14, -0.17, 8.48]], "electronic_permittivity_tensor": [[3.0, -0.01, 0], [-0.01, 2.93, 0], [0, 0, 3.05]], "born_charges_e": [{"site": "Sr", "mean": 2.64, "tensor": [[2.47, -0.13, -0.06], [0, 2.68, 0.2], [-0.07, -0.02, 2.78]]}, {"site": "Ca", "mean": 2.46, "tensor": [[2.7, 0, 0], [0.04, 2.46, -0.16], [0, -0.01, 2.21]]}, {"site": "As1", "mean": 3.42, "tensor": [[3.29, -0.08, -0.02], [-0.13, 3.19, 0.09], [0.05, -0.29, 3.77]]}, {"site": "As2", "mean": 3.44, "tensor": [[3.49, 0.07, 0.04], [-0.07, 3.04, -0.11], [-0.02, 0.33, 3.79]]}, {"site": "O1", "mean": -1.75, "tensor": [[-2.02, 0.47, 0.09], [0.45, -1.82, -0.01], [-0.05, 0.11, -1.42]]}, {"site": "O2", "mean": -1.79, "tensor": [[-2.09, 0.31, -0.17], [0.35, -1.84, -0.07], [-0.06, -0.16, -1.44]]}, {"site": "O3", "mean": -1.66, "tensor": [[-1.17, -0.05, -0.06], [-0.08, -2.04, -0.33], [-0.09, -0.44, -1.77]]}, {"site": "O4", "mean": -1.65, "tensor": [[-1.4, -0.05, 0.07], [-0.09, -1.9, 0.4], [0.12, 0.54, -1.65]]}, {"site": "O5", "mean": -1.82, "tensor": [[-1.13, 0.03, 0.01], [0.03, -1.13, -0.05], [-0.01, -0.06, -3.2]]}, {"site": "O6", "mean": -1.65, "tensor": [[-2.06, -0.23, 0.1], [-0.19, -1.34, -0.01], [-0.03, -0.09, -1.54]]}, {"site": "O7", "mean": -1.63, "tensor": [[-2.07, -0.35, 0], [-0.31, -1.29, 0.04], [0.16, 0.11, -1.53]]}], "infrared_active_frequencies_cm-1": [69, 96, 110, 124, 146, 156, 167, 176, 189, 208, 236, 267, 277, 309, 329, 343, 362, 372, 384, 390, 420, 452, 506, 750, 803, 843, 856, 867, 879, 907], "permittivity_that_each_adds": [1.5, 0.48, 0.79, 0.15, 0.71, 0.13, 0.05, 0.45, 0.18, 0.43, 0.02, 0.26, 0.26, 0.03, 0.03, 0.02, 0.14, 0.18, 0.07, 0.31, 0.29, 0.02, 0.08, 0.14, 0.11, 0.06, 0.01, 0.04, 0.05, 0.06], "other_optical_frequencies_cm-1": [60, 74, 92, 105, 112, 119, 123, 138, 153, 167, 181, 195, 214, 246, 266, 276, 310, 332, 345, 368, 377, 384, 416, 419, 480, 531, 743, 812, 850, 859, 861, 889, 901], "highest_polar_longitudinal_frequency_cm-1": 954}, "ground_state": {"method": "r²SCAN", "program": "dft", "energy_above_hull_meV_per_atom": 0, "magnetic_order": "none"}, "notes_on_the_results": {"notes": ["Of the 7.05 that the ions add to the mean permittivity, 1.50 comes from the vibration at 69 cm⁻¹ (kinetic energy 55% Sr, 24% O, 11% Ca and 10% As), 0.79 from that at 110 cm⁻¹ (74% O and 17% Ca) and 0.71 from that at 146 cm⁻¹ (50% Sr, 28% O and 15% As). The polar vibrations' mean frequency, weighted by what each adds and taken over inverse squares, is 116 cm⁻¹.", "The lowest optical vibration's kinetic energy is 61% Sr, 19% O and 17% As, and the highest one's 82% O and 18% As.", "The structure's symmetry forbids piezoelectricity."]}, "run_times": {"this_property": ["r²SCAN DFPT Γ-point phonons, permittivity and Born charges with their ground state (22 atoms, 36 k-points, further k-points of its own for the field's response): 57 s on 16 vCPUs (AMD EPYC)."]}}